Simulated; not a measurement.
{"formula": "Cu3Si", "space_group": "Cmcm", "property": "orbital make-up of the electronic states", "method": {"name": "r²SCAN, with Löwdin's projections of the states", "program": "our DFT code", "known_error": "In our tests on 61 crystals, our DFT code and VASP agreed within 0.05 eV on a centre and 1 point on a share nine times in ten, but another choice of orbitals often changes a share by 10 to 60% of itself, and typically moves a centre by 0.1 eV, or by 0.3 for an early metal's d and 0.7 for a metal's p."}, "notes": ["Our DFT code projects the states on free atoms' orbitals, made orthogonal by Löwdin's method, and our own script averages over energy, so counts and shares are approximate.", "A shell's centre is the mean energy of the middle 80% of its filled states, over all its element's atoms, and its marks are the means around their 10% and 90% points. Its count includes its share of the bonds, so a formally empty shell has one too.", "Energies are from the Fermi level, and states are counted down to −12 eV, or −17 for Si 3p. A shell may have gaps between its marks, so its centre is a mean and needn't be a level. Weight in a distant band can pull a mark far out, and the centre too.", "Densities of states are of both spins, and are converged to about 5%, except beside narrow peaks and in dips. Those at the Fermi level are averaged over about 0.1 eV, so beside a steep edge they take in its tail.", "The rest of the states lies in shells that aren't named, such as most elements' outer s, or in no orbital, as between the atoms. Most metals' empty p shells aren't projected on, so their neighbours' counts and shares take in part of that weight."], "structure": {"cell": {"a": 5.134, "b": 35.499, "c": 4.088}, "sites": [["Cu", "4c", 0, 0.0422, 0.25], ["Cu", "4c", 0, 0.1681, 0.25], ["Cu", "4c", 0, 0.2932, 0.25], ["Cu", "4c", 0, 0.418, 0.25], ["Cu", "8g", 0.2487, 0.1041, 0.25], ["Cu", "8g", 0.2492, 0.4791, 0.25], ["Cu", "8g", 0.2494, 0.2292, 0.25], ["Cu", "8g", 0.2496, 0.3542, 0.25], ["Si", "4c", 0, 0.5415, 0.25], ["Si", "4c", 0, 0.6651, 0.25], ["Si", "4c", 0, 0.79, 0.25], ["Si", "4c", 0, 0.9151, 0.25]], "relaxed_in": "r²SCAN", "starting_structure": "a guess, made by putting other elements into another crystal's structure, and relaxing or resizing it with learned potentials"}, "values": {"filled_shells": {"Cu 3d": {"electrons_per_atom": 9.7, "centre_eV": -3.7, "lower_mark_eV": -5.3, "upper_mark_eV": -2.4}, "Si 3p": {"electrons_per_atom": 3.5, "centre_eV": -4.55, "lower_mark_eV": -7.7, "upper_mark_eV": -0.8}}, "states_at_the_fermi_level_per_eV_per_atom": 0.25, "mean_states_per_eV_per_atom_in_ranges_from_the_fermi_level": {"−1.5 to 0 eV": 0.33, "−0.3 to 0 eV": 0.27, "0 to 0.3 eV": 0.24, "0 to 1.5 eV": 0.18}, "shares_at_the_fermi_level_percent": {"Si 3p": 42, "Cu 3d": 29, "the rest": 29}, "states_at_the_fermi_level_per_eV_per_atom_of_its_element": {"Cu 3d": 0.099, "Si 3p": 0.42}}, "ground_state": {"method": "r²SCAN", "program": "our DFT code", "energy_above_hull_meV_per_atom": 15, "magnetic_order": "none"}, "notes_on_the_results": {"notes": ["Within 1.5 eV of the Fermi level the density of states, per eV and atom and averaged over about 0.1 eV, is highest (0.43) at the lower end of that range. Within 1.5 eV of the Fermi level it is lowest (0.14) at +1.20 eV."]}, "run_times": {"this_property": ["Our DFT code, r²SCAN single point with density of states (32 atoms, 441 k-points, 2,704-point k-mesh for the density of states): 6.0 min on 16 vCPUs (AMD EPYC)."]}}